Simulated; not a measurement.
{"property": "segregation of a dopant, solute or vacancy to a planar fault", "host": "W", "host_structure": "bcc", "fault": "top of the slip by 1/2[1 1 -1] on (1 1 2)", "guest": "Zn on a site of W", "series": ["Guests on sites of W at the top of the slip by 1/2[1 1 -1] on (1 1 2) in bcc W"], "definition": "A segregation energy is that of the cell with the guest at a site, less that with it at the reference, 11.1 Å from the fault's middle. A negative one means that the fault binds the guest. The crystal has slipped by 0.43 of the vector, where its energy is highest, so a negative one lowers the barrier to slip.", "method": "r²SCAN, with plane waves and PAW, in a fixed periodic cell of 102 sites, in which the faults lie 22 Å apart and the guest 9.0 Å from its images. The learned potential PET-MAD, which knows no charge, relaxed 15 starts, with the guest or its neighbours pushed off each site. r²SCAN relaxed every atom, from each ideal site, keeping each start's symmetry, with each atomic plane's centre held sideways. The plane waves faded out smoothly about a cutoff of 360 eV, with Gaussian smearing of 0.2 eV, and energies are taken to zero width. It was relaxed on 4×4×1 k-points, and its energy is on 7×7×2. The DFT code's search for lower electronic states ran on each final structure, on the coarser mesh, and included magnetic ones. PBEsol and RPBE repeated the main sites as single points on r²SCAN's structures, at 330 and 330 eV. The structures were scaled by 0.995 for PBEsol and 1.009 for RPBE, which brings the pure host to that functional's own volume. There is no spin–orbit coupling, and no vibration or temperature. Neighbours are listed out to 3.35 Å, or to 1.22 times the nearest one's distance if that is more.", "known_errors": "These segregation energies haven't been checked against measurements. Wider or longer cells, or denser k-meshes, moved the energies of ten substitutional solutes in nonmagnetic elemental metals by 0.005 eV (5%) on average, and at most by 0.02. Larger cells weren't tried in compounds. A search with three times the starts and no symmetry changed one of 13 cases drawn at random, none of them an interstitial, by over 0.01 eV. That was Ni in TiN, by 0.06, which can leave its site in several directions. A metal's expansion is an estimate, corrected by the finer mesh's stress and a guessed stiffness, and can differ by 0.05 Å from its relaxed structure's.", "doubts": ["Some of these results are doubtful; see the notes after them."], "segregation_energy_on_the_site_nearest_the_fault's_middle_eV": {"r2SCAN": -0.924, "PBEsol": -0.859, "RPBE": -0.824}, "agreement": "The methods agree on the sign. They span 0.1, or 12% of their mean size.", "sites": [{"height_ang": -0.75, "segregation_energy_eV": {"r2SCAN": -0.924, "PBEsol": -0.859, "RPBE": -0.824}, "r2SCAN": {"without_the_guest": {"neighbours_ang": "2 W at 2.713, 5 W at 2.743, 1 W at 2.869, 3 W at 3.168", "bader_charge_e": -0.03}, "neighbours_ang": "2 W at 2.682, 1 W at 2.686, 2 W at 2.700, 1 W at 2.749, 1 W at 2.815, 1 W at 2.895, 1 W at 3.064, 2 W at 3.105", "move_off_the_site_ang": 0.08, "bader_charge_e": -0.14, "segregation_on_the_coarser_mesh_eV": -0.954}}, {"height_ang": -2.04, "segregation_energy_eV": {"r2SCAN": -0.304, "PBEsol": -0.241, "RPBE": -0.244}, "r2SCAN": {"without_the_guest": {"neighbours_ang": "1 W at 2.736, 4 W at 2.743, 2 W at 2.747, 1 W at 2.869, 1 W at 3.162, 4 W at 3.169", "bader_charge_e": 0.03}, "neighbours_ang": "1 W at 2.748, 3 W at 2.758, 1 W at 2.762, 1 W at 2.768, 2 W at 2.794, 1 W at 3.128, 1 W at 3.134, 3 W at 3.146", "move_off_the_site_ang": 0.03, "bader_charge_e": -0.06, "segregation_on_the_coarser_mesh_eV": -0.332}}, {"height_ang": -3.34, "segregation_energy_eV": {"r2SCAN": 0.123}, "r2SCAN": {"without_the_guest": {"neighbours_ang": "1 W at 2.732, 2 W at 2.738, 5 W at 2.745, 1 W at 3.158, 2 W at 3.163, 3 W at 3.170", "bader_charge_e": 0.01}, "neighbours_ang": "1 W at 2.739, 1 W at 2.748, 2 W at 2.754, 3 W at 2.769, 1 W at 2.779, 1 W at 3.112, 1 W at 3.123, 2 W at 3.130, 2 W at 3.141", "move_off_the_site_ang": 0.01, "bader_charge_e": -0.01, "segregation_on_the_coarser_mesh_eV": 0.092}}, {"height_ang": -9.8, "segregation_energy_eV": {"r2SCAN": 0.028}, "r2SCAN": {"without_the_guest": {"neighbours_ang": "8 W at 2.744, 6 W at 3.169", "bader_charge_e": 0.0}, "neighbours_ang": "2 W at 2.763, 6 W at 2.767, 2 W at 3.133, 4 W at 3.137", "move_off_the_site_ang": 0.0, "bader_charge_e": 0.0, "segregation_on_the_coarser_mesh_eV": 0.015}}, {"height_ang": -11.09, "role": "the reference", "stands_at_eV": 0.0, "r2SCAN": {"without_the_guest": {"neighbours_ang": "8 W at 2.744, 6 W at 3.169", "bader_charge_e": 0.0}, "neighbours_ang": "4 W at 2.764, 4 W at 2.768, 6 W at 3.135", "move_off_the_site_ang": 0.0, "bader_charge_e": 0.0}}], "relaxation_volume_at_the_reference_from_the_cell's_pressure_r2SCAN_ang3": -1.7, "clean_fault_r2SCAN": {"energy_mJ_per_m2": 2019, "expansion_along_the_normal_ang": 0.19, "volume_for_each_site_ang3": 16.05}, "perfect_crystal_r2SCAN": {"space_group": "Im-3m (229)", "unstrained_cell_to_which_the_indices_refer": {"a_ang": 3.169, "b_ang": 3.169, "c_ang": 3.169, "alpha": 90.0, "beta": 90.0, "gamma": 90.0}, "bulk_modulus_at_fixed_shape_and_sites_GPa": 319}, "structures_r2SCAN": {"about": "The atoms are those nearest the guest, in Å from it, with z along the fault's normal.", "cell_ang": [[0.0, -8.963, 0.0], [8.233, 4.482, 0.0], [0.65, -2.241, 22.181]], "at_a_height_of_-0.75_ang": ["Zn 0.000 0.000 0.000", "W 0.941 -0.001 -2.509", "W -0.255 2.188 1.533", "W -0.256 -2.192 1.531", "W -0.883 2.258 -1.186", "W -0.885 -2.259 -1.187", "W -2.748 0.001 0.070", "W 2.814 -0.002 0.064", "W 0.665 -0.002 2.818", "W -1.789 -0.001 -2.488", "W 1.838 2.210 -1.176", "W 1.834 -2.212 -1.177", "W -2.084 -0.001 2.898", "W 2.501 2.266 1.599", "W 2.509 -2.268 1.598", "W -2.974 -2.221 1.577", "W -2.977 2.223 1.577", "W 0.024 2.244 -3.782", "W 0.023 -2.245 -3.783", "W -3.625 2.236 -1.209", "W -3.626 -2.237 -1.210", "W 3.410 -0.001 2.844", "W 3.682 -0.001 -2.507", "W 0.049 4.479 0.078", "W -1.154 2.240 4.155", "W -1.153 -2.241 4.156", "W 1.584 2.238 4.162", "W 1.585 -2.239 4.161"], "at_the_reference": ["Zn 0.000 0.000 0.000", "W 0.916 0.000 -2.606", "W -0.916 0.000 2.606", "W 0.914 2.263 1.302", "W -0.914 -2.263 -1.302", "W 0.915 -2.264 1.301", "W -0.915 2.264 -1.301", "W 2.769 0.000 0.000", "W -2.769 0.000 0.000", "W 1.812 0.000 2.556", "W -1.812 0.000 -2.556", "W 1.818 -2.213 -1.278", "W -1.818 2.213 1.278", "W 1.818 2.213 -1.278", "W -1.818 -2.213 1.278", "W 3.648 2.240 1.297", "W -3.648 -2.240 -1.297", "W 3.648 -2.239 1.297", "W -3.648 2.239 -1.297", "W -3.661 0.000 2.585", "W 3.661 0.000 -2.585", "W 0.000 2.244 -3.879", "W 0.000 -2.244 3.879", "W -0.001 -2.245 -3.879", "W 0.001 2.245 3.879", "W 0.000 4.482 0.000"]}, "notes_on_the_results": {"doubts": ["The two farthest sites differ by 0.028 eV, or 3% of the largest energy near the fault, so the reference is that uncertain."]}, "run_times": ["r²SCAN relaxation of the perfect crystal, in the DFT code (1 atoms): 11 s on 8 vCPUs (AMD EPYC).", "r²SCAN single points of the perfect crystal, in the DFT code (17 atoms): 306 s on 8 vCPUs (AMD EPYC).", "r²SCAN relaxations and single points along a slip, in the DFT code, 2 runs (17 atoms): 165 to 1,400 s each on 16 vCPUs (AMD EPYC).", "a search of a guest's sites and forms on the learned potential PET-MAD (102 atoms): 32 s on 16 vCPUs (Intel Xeon).", "r²SCAN runs of the wide cell without a guest, in the DFT code, 2 runs (102 atoms): 163 to 457 s each on 16 vCPUs (AMD EPYC, Intel Xeon).", "r²SCAN relaxation and single point of a guest at one site, in the DFT code, 5 runs (102 atoms): 1,097 to 2,852 s each on 16 vCPUs (AMD EPYC, Intel Xeon, Intel Xeon 6975P-C).", "PBEsol search for the perfect crystal's volume, in the DFT code (1 atoms): 5 s on 8 vCPUs (AMD EPYC).", "PBEsol single points on r²SCAN's structures, in the DFT code, 3 runs (102 atoms): 427 to 773 s each on 16 vCPUs (AMD EPYC 9R45, Intel Xeon 6975P-C).", "RPBE search for the perfect crystal's volume, in the DFT code (1 atoms): 5 s on 8 vCPUs (AMD EPYC).", "RPBE single points on r²SCAN's structures, in the DFT code, 3 runs (102 atoms): 659 to 867 s each on 16 vCPUs (AMD EPYC 9755, Intel Xeon 6975P-C)."]}